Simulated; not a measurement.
{"subject": "Segregation of H to the Σ3 (112)[1-10] symmetric tilt boundary of Rh (fcc)", "series": ["Guests at the Σ3 (112)[1-10] symmetric tilt boundary of Rh (fcc), in which the guest changes", "H at the grain boundaries of Rh (fcc), in which the boundary changes", "H at the Σ3 (112)[1-10] symmetric tilt boundary of fcc metals, in which the host changes"], "method": "Plane-wave PAW r²SCAN, at a cutoff of 510 eV, with no spin–orbit coupling, zero-point energy or entropy. The periodic cell has 128 sites and one guest for every 0.71 nm² of the boundary, 8.5 Å from its images. Its size is fixed, and its second boundary, whose atoms are held, is 12.6 Å away. The learned potential PET-MAD proposed forms at the boundary from 53 starts. r²SCAN relaxed 8 of those forms, mostly the likeliest to be lowest. The perfect crystal, in a cell of 108 sites, was searched likewise. The starts had the guest both on sites and in holes, and an atom that it replaces goes to the perfect crystal. A guest beside a vacancy wasn't tried, and a large one may lie lower there. Relaxations ran to 0.015 eV/Å, looser than the program's default, on 5 k-points with a Gaussian smearing of 0.25 eV. Each energy is a single point on 33 k-points, at a smearing of 0.15 eV, with a search for lower electronic states, extrapolated to no smearing. In those the program solves a few k-points and interpolates to the rest, which isn't its default, and the search's trials take a coarser mesh. The other cells' meshes are about as dense. The other methods are such single points on r²SCAN's lowest structures, scaled to their own volume of Rh: PBEsol (480 eV, lengths × 0.9943) and RPBE (480 eV, lengths × 1.0142). Neighbours are an element's atoms up to 1.25 times as far as its nearest. A segregation energy is a form's energy less that of the guest's lowest form in the perfect crystal, so a negative one means that the boundary binds it. Whether the guest would dissolve or precipitate isn't tested.", "known_errors": "In our tests on 14 cases in metals, twice the area moved the lowest segregation energy by 0.04 eV on average (6% of the mean size, and at most 0.20 eV), and the change in the work of separation by 0.05 eV on average (5% of the mean size, and at most 0.39 eV). Harder searches on other potentials found a form over 0.05 eV lower, in the bulk or at the boundary, in none of 40 random cases, and on the faces in 1 of 40.", "lab_check": "This sort missed its lab check, of segregation energies in metals. Differences between guests' enthalpies in one metal were off by 0.43 eV, or 139% of their measured size. The median of three of our higher-energy boundaries stood for a polycrystal. Ours is the lowest site's energy at 0 K, while a measurement is made hot, and averages over many sites.", "clean_boundary": {"method": "r²SCAN", "crystal": "fcc", "sigma": 3, "disorientation_deg": 60.0, "energy_J_m2": 0.969, "excess_volume_A": 0.21, "work_of_separation_J_m2": 4.25, "roomiest_hole_radius_A": 2.03, "roomiest_hole_radius_in_the_bulk_A": 1.9, "repeat_in_coincidence_cells": 1, "found_by": "A search of 2,551 trials on interatomic potentials, ranked by the learned PET-MAD, varied the grains' slide, the boundary's number of atoms and its repeat, at the crystal's composition. r²SCAN relaxed the lowest candidates, and this is the lowest of those that ended soundly, or the simplest that ties with it."}, "in_the_perfect_crystal": [{"form": "interstitial", "r²SCAN": {"nearest_site_of_the_clean_cell_A": 1.9, "guest_to_neighbours_A": {"Rh": [1.94, 1.94, 1.94, 1.94, 1.94, 1.94]}, "guest_Voronoi_volume_A3": 7.3, "largest_move_of_the_host_A": 0.04, "guest_Bader_charge_e": -0.1}}, {"form": "interstitial", "r²SCAN": {"nearest_site_of_the_clean_cell_A": 1.64, "guest_to_neighbours_A": {"Rh": [1.74, 1.74, 1.74, 1.74]}, "guest_Voronoi_volume_A3": 8.3, "largest_move_of_the_host_A": 0.1, "guest_Bader_charge_e": -0.18, "above_the_lowest_eV": 0.24}}], "at_the_boundary": [{"form": "interstitial, 0.3 Å from the plane", "such_places_per_nm2": 22.61, "r²SCAN": {"nearest_site_of_the_clean_cell_A": 1.78, "guest_to_neighbours_A": {"Rh": [1.82, 1.83, 1.85, 2.04]}, "guest_Voronoi_volume_A3": 9.5, "largest_move_of_the_host_A": 0.06, "guest_Bader_charge_e": -0.12, "segregation_energy_eV": -0.29}}, {"form": "interstitial, 0.8 Å from the plane", "such_places_per_nm2": 11.31, "r²SCAN": {"nearest_site_of_the_clean_cell_A": 1.82, "guest_to_neighbours_A": {"Rh": [1.85, 1.85, 2.01, 2.04, 2.04]}, "guest_Voronoi_volume_A3": 8.6, "largest_move_of_the_host_A": 0.04, "guest_Bader_charge_e": -0.11, "segregation_energy_eV": -0.24}}, {"form": "interstitial, 1.1 Å from the plane", "such_places_per_nm2": 11.31, "r²SCAN": {"nearest_site_of_the_clean_cell_A": 1.81, "guest_to_neighbours_A": {"Rh": [1.83, 1.84, 2.03, 2.04, 2.23]}, "guest_Voronoi_volume_A3": 8.8, "largest_move_of_the_host_A": 0.04, "guest_Bader_charge_e": -0.07, "segregation_energy_eV": -0.21}}, {"form": "interstitial, 2.7 Å from the plane", "such_places_per_nm2": 11.31, "r²SCAN": {"nearest_site_of_the_clean_cell_A": 1.82, "guest_to_neighbours_A": {"Rh": [1.87, 1.87, 1.88, 1.95, 2.08, 2.08]}, "guest_Voronoi_volume_A3": 7.4, "largest_move_of_the_host_A": 0.05, "guest_Bader_charge_e": -0.09, "segregation_energy_eV": -0.05}}, {"form": "interstitial, 3.6 Å from the plane", "such_places_per_nm2": 11.31, "r²SCAN": {"nearest_site_of_the_clean_cell_A": 1.88, "guest_to_neighbours_A": {"Rh": [1.92, 1.92, 1.94, 1.94, 1.95, 1.99]}, "guest_Voronoi_volume_A3": 7.3, "largest_move_of_the_host_A": 0.06, "guest_Bader_charge_e": -0.1, "segregation_energy_eV": 0.01}}, {"form": "off its site, 0.1 Å from the plane, with one Rh site left empty 1.6 Å away", "such_places_per_nm2": 11.31, "r²SCAN": {"site_without_the_guest": {"neighbours": "10 Rh at a mean 2.65 Å", "Voronoi_volume_A3": 14.6}, "guest_off_that_site_A": 1.6, "guest_to_neighbours_A": {"Rh": [1.9, 1.91, 1.98, 1.99]}, "guest_Voronoi_volume_A3": 12.5, "largest_move_of_the_host_A": 0.09, "guest_Bader_charge_e": -0.14, "segregation_energy_eV": 1.09}}], "lowest_form": {"segregation_energy_eV": {"r²SCAN": -0.29, "PBEsol": -0.25, "RPBE": -0.22}, "agreement": "The methods agree on the sign. In r²SCAN, PBEsol and RPBE the boundary binds the guest. They span 0.07 eV, or 24% of the largest."}, "cohesion": {"method": "The cell is parted at the weakest cut that was found for the clean boundary (others may be as weak) by 13 Å of vacuum, with a dipole correction, and relaxed. The change in the work of separation is the guest's energy on the faces less that in its lowest form at the boundary (Rice and Wang's measure), so a positive one strengthens it and a negative one embrittles it. This is ideal brittle parting, with no plasticity, and it matters only as far as the guest gathers there. r²SCAN relaxed 8 of the potential's forms on the faces.", "lab_check": "This sort passed its lab check, of the sign of a guest's effect on cohesion in metals. Most of those measurements are loose, and the size of the change is unchecked.", "with_the_guest_in_its_lowest_form_on_or_just_under_either_face": {"form": "added, 1.1 Å beyond the outermost plane of a face", "r²SCAN": {"guest_to_neighbours_A": {"Rh": [1.75, 1.75]}, "largest_move_of_the_host_A": 0.03, "guest_Bader_charge_e": -0.2, "change_in_work_function_eV": 0.18, "segregation_energy_eV": -0.91}, "change_in_work_of_separation_eV_per_guest": {"r²SCAN": -0.62, "PBEsol": -0.57, "RPBE": -0.57}, "at_this_coverage": {"r²SCAN": {"J_m2": -0.14, "percent_of_the_clean_work": -3.3}}, "agreement": "The methods agree on the sign. In r²SCAN, PBEsol and RPBE it lowers the work of separation of the boundary. They span 0.05 eV, or 8% of the largest."}, "with_the_guest_left_where_that_cut_finds_it": {"form": "added, 0.3 Å beyond the outermost plane of a face", "r²SCAN": {"guest_to_neighbours_A": {"Rh": [1.73, 1.77]}, "largest_move_of_the_host_A": 0.06, "guest_Bader_charge_e": -0.16, "change_in_work_function_eV": 0.03, "segregation_energy_eV": -0.81}, "change_in_work_of_separation_eV_per_guest": {"r²SCAN": -0.52, "PBEsol": -0.46, "RPBE": -0.46}, "at_this_coverage": {"r²SCAN": {"J_m2": -0.12, "percent_of_the_clean_work": -2.8}}, "agreement": "The methods agree on the sign. In r²SCAN, PBEsol and RPBE it lowers the work of this parting, which isn't the easiest. They span 0.06 eV, or 12% of the largest."}}, "structure": {"about": "The lowest form at the boundary, relaxed in r²SCAN, in Å, from the guest outwards. The boundary is normal to z.", "cell": [[5.375, 6.583, 0.0], [-5.375, 6.583, 0.0], [0.0, 0.0, 25.238]], "atoms": "H 0.00 0.00 0.00; Rh 0.30 -0.51 -1.73; Rh 0.30 1.79 -0.24; Rh 0.30 -1.62 0.83; Rh -1.06 0.57 1.65; Rh 1.66 0.56 1.65; Rh -2.39 -0.49 -1.69; Rh -2.40 1.75 -0.25; Rh -2.40 -1.58 0.82; Rh -1.05 -2.72 -1.07; Rh -1.05 1.69 -2.54; Rh 1.65 -2.72 -1.07; Rh 1.65 1.68 -2.54; Rh 2.99 -0.49 -1.69; Rh 2.99 1.74 -0.25; Rh 2.99 -1.57 0.82; Rh 0.30 2.78 2.27; Rh -1.05 -1.64 3.11; Rh 1.64 -1.64 3.11; Rh 0.30 0.57 3.94; Rh -3.74 0.56 1.63; Rh -1.05 3.88 -1.08; Rh -1.05 -0.51 -4.06; Rh -2.39 2.78 2.26; Rh 0.30 -2.70 -3.37; Rh 1.65 3.88 -1.08; Rh 1.65 -0.51 -4.06; Rh 0.30 -3.81 2.28; Rh -2.39 0.57 3.93; Rh 4.33 0.56 1.63; Rh 2.99 2.78 2.26; Rh -3.73 1.68 -2.54; Rh 0.30 -4.84 -0.25; Rh -2.39 -2.70 -3.37; Rh 2.99 0.57 3.93; Rh 0.30 5.01 0.82; Rh -3.73 -1.63 3.11; Rh 0.30 3.89 -3.37; Rh 0.30 1.68 -4.87; Rh 2.99 -2.70 -3.37; Rh -1.05 2.76 4.63; Rh -3.73 -0.51 -4.06; Rh -1.04 -4.91 -2.53; Rh 1.64 2.76 4.63; Rh -2.39 1.67 -4.87; Rh 0.30 -1.63 5.44; Rh -1.05 4.95 3.11; Rh 2.99 1.67 -4.87; Rh 4.33 -0.51 -4.06; Rh -1.05 -3.82 4.63; Rh -2.39 -1.63 5.44; Rh 1.64 -3.82 4.63; Rh 0.30 6.09 -1.69; Rh -1.05 0.56 6.24; Rh -1.04 -2.72 -5.68; Rh 0.30 -0.51 -6.39; Rh 2.99 -1.63 5.44; Rh 1.64 0.56 6.24; Rh 1.64 -2.72 -5.68; Rh -2.39 -0.52 -6.39; Rh 0.30 -4.91 -4.87; Rh -1.04 3.86 -5.68; Rh 1.64 3.86 -5.68; Rh 2.99 -0.52 -6.39; Rh 0.30 -6.01 3.93; Rh -3.73 0.56 6.24; Rh 0.30 4.95 5.44; Rh -1.04 1.67 -7.19; Rh 0.30 2.76 6.95; Rh 1.64 1.67 -7.19; Rh 4.33 0.56 6.24; Rh -2.39 2.76 6.96; Rh 0.30 -3.82 6.96; Rh -1.04 -1.63 7.76; Rh 2.99 2.76 6.96; Rh 1.64 -1.63 7.76; Rh -3.73 1.67 -7.19; Rh 0.30 -2.72 -8.00; Rh 0.30 0.56 8.57; Rh -3.73 -1.63 7.76; Rh -1.04 -4.91 -7.19; Rh -1.04 -0.53 -8.69; Rh -2.39 -2.72 -8.00; Rh 0.30 6.07 -6.38; Rh 1.64 -0.53 -8.69; Rh 0.30 3.86 -8.00; Rh -2.39 0.56 8.57; Rh 2.99 -2.72 -8.00; Rh 2.99 0.56 8.57; Rh -1.04 4.95 7.76; Rh -3.73 -0.53 -8.69; Rh 0.30 1.67 -9.52; Rh -1.04 2.75 9.26; Rh 4.33 -0.53 -8.69; Rh 1.64 2.75 9.26; Rh -2.39 1.67 -9.52; Rh -1.04 -3.83 9.26; Rh 2.99 1.67 -9.52; Rh 1.64 -3.83 9.26; Rh 0.30 -1.63 10.09; Rh 0.30 -6.02 8.57; Rh -2.39 -1.63 10.09; Rh 2.99 -1.63 10.09; Rh 0.30 -4.91 -9.52; Rh -1.04 -2.75 -10.36; Rh 1.64 -2.75 -10.36; Rh -1.04 0.54 10.93; Rh 0.30 -0.52 -10.99; Rh 1.64 0.54 10.93; Rh -1.04 3.84 -10.36; Rh 1.64 3.84 -10.36; Rh 0.30 4.96 10.09; Rh -2.39 -0.52 -10.99; Rh 2.99 -0.52 -10.99; Rh -3.73 0.54 10.93; Rh 4.33 0.54 10.93; Rh 0.30 2.77 11.56; Rh -1.04 1.60 -11.80; Rh 1.64 1.60 -11.80; Rh -2.39 2.77 11.56; Rh 0.30 -3.82 11.56; Rh 2.99 2.77 11.56; Rh -3.73 1.60 -11.80; Rh -1.04 -1.69 12.37; Rh 0.30 6.06 -10.99; Rh 1.64 -1.69 12.37; Rh -1.04 -4.98 -11.80; Rh -3.73 -1.69 12.37; Rh -1.04 4.89 12.37"}, "run_times": ["relaxations with the learned potential PET-MAD, which propose the guest's sites, 3 runs (108 to 128 atoms): 84 to 217 s each on 16 vCPUs (AMD EPYC, Intel Xeon).", "r²SCAN relaxation, 14 runs (108 to 129 atoms): 135 to 661 s each on 8 vCPUs (AMD EPYC, Intel Xeon).", "r²SCAN single point, with a search for lower electronic states, in the DFT code, 6 runs (108 to 129 atoms): 35 to 196 s each on one H200.", "r²SCAN single point, with a search for lower electronic states, in the DFT code (109 atoms): 37 s on one H100.", "PBEsol stresses of the perfect crystal, for its lattice, in the DFT code (1 atoms): 6 s on 16 vCPUs (AMD EPYC).", "PBEsol single point, with a search for lower electronic states, in the DFT code, 2 runs (108 to 109 atoms): 25 to 26 s each on one H100.", "RPBE stresses of the perfect crystal, for its lattice, in the DFT code (1 atoms): 5 s on 16 vCPUs (AMD EPYC).", "RPBE single point, with a search for lower electronic states, in the DFT code, 7 runs (108 to 129 atoms): 22 to 39 s each on one H200.", "r²SCAN single point, with a search for lower electronic states, in the DFT code, 7 runs (128 to 129 atoms): 1,025 to 1,314 s each on 16 vCPUs (AMD EPYC).", "PBEsol single point, with a search for lower electronic states, in the DFT code, 5 runs (128 to 129 atoms): 26 to 36 s each on one H200.", "r²SCAN relaxation, 6 runs (128 to 129 atoms): 16 to 24 s each on one H200.", "r²SCAN relaxation, 4 runs (129 atoms): 454 to 756 s each on 16 vCPUs (AMD EPYC)."]}